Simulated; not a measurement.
{"what": "One Xe atom of 25 eV hits a monolayer of WSe₂, along the normal, as an ion from a plasma would", "aimed_at": "point 1 of an evenly scattered sequence", "series": "Other records change one of the energy, the projectile, the angle, the aim and the surface.", "method": "Born–Oppenheimer dynamics on r²SCAN forces from plane-wave PAW DFT in VASP, at a cutoff of 400 eV, with the PAW files Se_GW, W_sv_GW and Xe_GW, the Γ point, Gaussian smearing of 0.08 eV and no dipole correction. Our script moved the atoms by velocity Verlet, with a varying time step. The slab was relaxed in r²SCAN, to forces of 0.03 eV/Å, and starts at rest, with no thermal or zero-point motion. The Xe arrives as a neutral atom with 25 eV far from the surface, and stands for an ion that has been neutralised on its way in. Atoms over 6.8 Å to the side of the first contact have a weak friction, which takes up what would have spread sideways, unless the projectile has touched them or they're off their sites. Spin-polarised states are tried as atoms come loose. They're also tried every 70 steps while a bond is broken. From 234 fs on, up to 32 more trials come every four steps while a recoil of B, C, N, O, S, Se, Mo or W that has been torn from its bonds has no moment, or has come back with a high spin (when a lower one is tried), and up to 20 of them every ten steps while a bond is broken and there's no spin. A torn recoil counts as loose. If a trial's state is lower, and the atom or group that gains the moment is loose, that gets the difference back as motion, having been pulled back by too high a state. Otherwise the difference is lost. Whatever comes clear of the slab is taken out of the cell, and its energy is corrected for the rest of its way by calculating it and the slab apart. The run ends 60 fs after the last atom had 1 eV or was on its way out, or at a limit of time or steps. It goes on for up to 510 fs after the hardest collision while a halogen, or a projectile heavier than He, is driven in and most of the energy is potential, since it may then rebound. This one first stopped at 306 fs, and was continued in case a displaced atom had been slow only at its turning point. If a bond has changed, or the slab has gained or lost an atom, it's then relaxed with its back held, which is a sudden quench.", "surface": "The sheet has the bulk crystal's lattice, and hangs free. For this impact it was repeated sideways, to 1.94 times the area. The cell is W₃₁Se₆₂, over 292 Å², and 3.3 Å thick.", "known_errors": "This is one trajectory, and no yield or mean. The first collision changes smoothly with the aim and the energy, but what leaves and what damage stays can change wholly with a shift of a few tenths of an Å, as a real surface's vibrations would bring. The surface is undamaged, where one under a plasma is soon disordered. The electrons stay in their ground state, so an ion's neutralisation energy and any heating of the electrons are left out. The usual cells' sizes and frictions were tested with the learned potential NEP89 and a ZBL repulsion, on 780 impacts of Ar at 25 to 75 eV on 13 surfaces, against cells of about 800 to 1,500 atoms, which for the amorphous ones were wider but no deeper. The projectile's fate was the same in 97%, and the energy that it kept differed by a mean 0.4% of the impact's. Where either cell lost an atom off its top, both lost as many in about 70%. The counts of broken bonds differed by 28% of their mean. The sheet has no substrate, which would stiffen it, and could catch or send back what passes through. This sort of impact hasn't been checked against measurements.", "depths": "Depths count down from the host's top, which is the highest atom of its own elements in the slab at rest, outside any loose molecule, and are negative above that. Bonds are judged by distance.", "first_atoms_near_the_line_of_flight_in_r²SCAN": [{"atom": "Se", "depth_Å": 0.0, "off_the_line_by_Å": 0.51, "bonded_to": "3 W", "its_shortest_bond_Å": 2.53, "Bader_charge_e": -0.57}, {"atom": "W", "depth_Å": 1.67, "off_the_line_by_Å": 1.48, "bonded_to": "6 Se", "its_shortest_bond_Å": 2.53, "Bader_charge_e": 1.14}, {"atom": "W", "depth_Å": 1.67, "off_the_line_by_Å": 1.98, "bonded_to": "6 Se", "its_shortest_bond_Å": 2.53, "Bader_charge_e": 1.14}, {"atom": "Se", "depth_Å": 3.33, "off_the_line_by_Å": 0.51, "bonded_to": "3 W", "its_shortest_bond_Å": 2.53, "Bader_charge_e": -0.57}], "outcome_in_r²SCAN": "The Xe is reflected, and keeps 1.96 eV (7.8% of its energy). Nothing else leaves within 563 fs. Once relaxed, atoms of the slab that have moved by over 1 Å: 2 Se (the deepest began 3.3 Å beneath the host's top). The furthest move is 2.28 Å. Bonds between its remaining atoms that are broken: 2 W–Se. New ones: 1 Se–Se (2.41 Å).", "the_trajectory_in_r²SCAN": {"fs": 563, "steps": 112, "the_projectile's_greatest_depth_Å": -1.02, "its_closest_approaches_Å": {"Se": 2.0, "W": 3.1}, "falls_to_a_lower_electronic_state": ["0.07 eV at 378 fs"], "what_came_clear": [{"what": "Xe", "through": "the top", "clear_after_fs": 246, "kinetic_energy_far_away_eV": 1.96, "degrees_from_the_normal": 20, "turned_by_degrees": 160, "cost_of_the_rest_of_its_way_when_taken_out_eV": 0.04}], "greatest_kinetic_energy_of_one_of_the_slab's_atoms_eV": {"Se": {"in_the_trajectory": 8.71, "from_a_head-on_collision_of_two_free_atoms": 23.45}, "W": {"in_the_trajectory": 5.29, "from_a_head-on_collision_of_two_free_atoms": 24.3}}, "where_the_energy_is_at_the_end_eV": {"the_motion_of_all_that_left": 1.96, "the_motion_of_all_that_stayed": 5.42, "potential_energy": 13.75, "taken_up_by_friction": 3.69, "lost_in_changes_of_electronic_state": 0.07, "lost_by_the_total's_error": 0.11}, "some_steps": {"columns": ["fs", "the projectile's depth, Å", "its kinetic energy, eV", "its nearest atom, Å", "the slab's kinetic energy, eV", "the potential energy, eV"], "rows": [[1.3, -4.22, 25.02, "Se 4.25", 0.0, -0.02], [11.6, -3.6, 24.97, "Se 3.64", 0.0, 0.03], [22.3, -2.95, 24.44, "Se 3.00", 0.01, 0.56], [33.4, -2.3, 21.45, "Se 2.40", 0.18, 3.37], [46.1, -1.67, 11.25, "Se 2.00", 3.48, 10.31], [49.3, -1.55, 8.41, "Se 2.00", 5.51, 11.11], [75.3, -1.08, 1.03, "Se 2.62", 8.49, 15.47], [119.7, -1.18, 0.66, "Se 2.93", 11.16, 13.18], [161.7, -1.72, 1.68, "Se 3.29", 7.86, 15.4], [203.7, -2.38, 1.99, "Se 3.87", 7.72, 14.95], [239.7, -2.96, 2.01, "Se 4.55", 6.14, 16.37], [281.7, null, null, null, 7.17, 15.03], [532.7, null, null, null, 5.57, 13.95]]}}, "the_hardest_collision": {"about": "The step with the greatest force on the projectile, before anything had left. Its potential energy counts from the slab at rest and the projectile far away, and is a single point in each method on r²SCAN's structures.", "fs": 49.3, "depth_Å": -1.55, "nearest_atom": "Se", "distance_Å": 2.0, "r²SCAN_force_eV_per_Å": 25.9, "the_projectile's_kinetic_energy_eV": 8.41, "potential_energy_eV": {"r²SCAN": 11.11, "r²SCAN+rVV10": 10.85, "PBEsol": 10.3, "RPBE": 11.62}, "the_methods'_spread": "1.32 eV, which is 5% of the impact's energy"}, "afterwards": {"about": "The slab was relaxed in r²SCAN to forces of 0.05 eV/Å, which can leave a few tenths of an eV of strain. The lasting energy is that of this slab, and of each atom or group that was taken out, relaxed and at rest, over the untouched slab's and the free projectile's. The other methods' are single points on r²SCAN's structures. One k-point couples the damage to its periodic images, so each method's value includes -0.02 eV, by which a shifted 2×2 mesh changes r²SCAN's on the same structures. Places are given less the layer's own drift and ripples.", "lasting_energy_eV (negative is downhill)": {"r²SCAN": 6.63, "r²SCAN+rVV10": 6.69, "PBEsol": 6.38, "RPBE": 6.35}, "methods_on_its_sign": "they agree", "starting_places_with_no_like_atom_within_1_Å": "2 Se", "the_furthest_moves_of_over_1_Å": ["Se from -0.51 -0.01 0.00 to -0.51 -0.02 -2.28", "Se from -0.51 -0.01 -3.33 to 0.23 0.42 -4.53"]}, "starting_structure": {"about": "36 atoms at and beneath the first contact, relaxed in r²SCAN. All places are in Cartesian Å, with x and y from the aim, and z from the host's top. The line of flight crosses x = y = 0 at z = 2.00.", "cell": [[11.55, -14.289, 0.0], [6.6, 17.147, 0.0], [0.0, 0.0, 17.3]], "r²SCAN_gap_on_these_k-points_eV": 2.23, "atoms": ["Se -0.51 -0.01 0.00", "Se 2.79 -0.01 0.00", "Se 1.14 2.85 0.00", "Se 1.14 -2.87 0.00", "Se -2.16 2.85 0.00", "Se -2.16 -2.87 0.00", "Se -3.81 -0.01 0.00", "Se 4.44 2.85 0.00", "Se 4.44 -2.87 0.00", "Se -0.51 5.70 0.00", "Se -0.51 -5.73 0.00", "Se 6.09 -0.01 0.00", "Se -5.46 2.85 0.00", "Se -5.46 -2.87 0.00", "Se 2.79 5.70 0.00", "W 1.14 0.94 -1.67", "W -0.51 -1.92 -1.67", "W -2.16 0.94 -1.67", "W 2.79 -1.92 -1.67", "W -0.51 3.80 -1.67", "W -3.81 -1.92 -1.67", "W 4.44 0.94 -1.67", "W 2.79 3.80 -1.67", "W 1.14 -4.78 -1.67", "W -2.16 -4.78 -1.67", "W -3.81 3.80 -1.67", "W -5.46 0.94 -1.67", "Se -0.51 -0.01 -3.33", "Se 2.79 -0.01 -3.33", "Se 1.14 2.85 -3.33", "Se 1.14 -2.87 -3.33", "Se -2.16 2.85 -3.33", "Se -2.16 -2.87 -3.33", "Se -3.81 -0.01 -3.33", "Se 4.44 2.84 -3.33", "Se 4.44 -2.87 -3.33"]}, "run_times": ["r²SCAN relaxation in VASP (93 atoms): 1,131 s on 32 vCPUs (AMD EPYC).", "single points of a free atom or molecule in VASP, in several spin states (r²SCAN) (1 atoms): 139 s on 16 vCPUs (AMD EPYC).", "a leg of a r²SCAN trajectory in VASP, 6 runs (94 atoms): 2,533 to 7,859 s each on 32 vCPUs (AMD EPYC, Intel Xeon).", "r²SCAN relaxation in VASP, after an impact, 2 runs (93 atoms): 1,900 to 9,492 s each on 32 vCPUs (AMD EPYC).", "single points in VASP (r²SCAN, r²SCAN+rVV10, PBEsol, RPBE), 3 runs (93 to 94 atoms): 369 to 1,609 s each on 32 vCPUs (AMD EPYC, Intel Xeon).", "single points of a free atom or molecule in VASP, in several spin states (r²SCAN, r²SCAN+rVV10, PBEsol, RPBE) (1 atoms): 111 s on 16 vCPUs (AMD EPYC).", "single point in VASP (r²SCAN), 2 runs (93 atoms): 1,104 to 2,199 s each on 32 vCPUs (AMD EPYC).", "r²SCAN single point in VASP, with Bader's charges by critic2 (93 atoms): 375 s on 32 vCPUs (Intel Xeon)."]}